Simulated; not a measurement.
{"subject": "A substitution in water: the Si–O bond of Si(OH)F₂–OH, attacked in water by H₃O⁺ (hydrolysis), with 3 further water molecules", "context": "The molecule can be a dissolved product of etching. The etchant is met in acid baths. Clusters and etchants are crossed systematically, so this needn't be a workable etch, and one step's rate isn't a film's etch rate.", "cluster_smiles": "O[Si:1](F)(F)[OH:2]", "etchant_smiles": "[OH3+:3]", "numbered_atoms": "1 is the centre, 2 leaves it, and 3 or an atom like it attacks. Protons on N, O, S and halogens are free to move, so the names are of the starting forms.", "total_charge": 1, "method": {"search": "A learned potential (OrbMol-v2), with a correction for the solvent that we fitted to DFT, searched at random for the complexes, intermediates and saddles, with protons passing directly or by way of the other molecules. It kept only paths on which the named etchant breaks the named bond, though a water may bind the centre too, and which leave the cluster's other bonds whole. So an attack by another of the molecules, on another bond or on a capping group may be faster. Most of that search ran on a quicker network that we taught to copy the potential, which then refined the lowest. All structures are closed shells, so no path by way of radicals, or of the solid's own electrons and holes, was searched.", "structures_and_vibrations": "B3LYP-D4 in PySCF, in a C-PCM continuum of water with SMD's radii (but at least 2 Å for metals), then converged the lowest candidates, followed each saddle downhill to both its ends by relaxations in short steps, and gave the vibrations, by differences of its forces. Its basis is def2-SVP on H to F, and def2-TZVP on heavier atoms without the main groups' f functions, with diffuse functions on N, chalcogens and halogens. Every structure, vibration and energy here is from DFT or beyond. ", "energies": "Final energies are single points by PySCF, in the def2-TZVPD basis with density fitting, in SMD's continuum of water at 25 °C, with SMD18's radii for Br and I and at least 2 Å for each metal. Elements past Kr have def2's scalar-relativistic core potentials, and there is no other relativity, no spin–orbit coupling and no counterpoise correction. The second continuum is C-PCM, with 1.2 times the van der Waals radii (1.32 Å for H, and at least 2.4 Å for metals) and no surface tensions. The values in a vacuum are on the same structures. There most ions with two or more negative charges don't bind their last electrons, which only the basis holds in. CCSD(T) is a composite estimate of its basis limit in a vacuum, with ωB97M-V's solvation energy added: Hartree–Fock in quadruple zeta, MP2's correlation extrapolated from triple and quadruple zeta (both by PySCF), and Psi4's DLPNO-CCSD(T) less its local MP2 in triple zeta, with its normal cut-offs, but for a tight one on pairs and looser ones on triples. The bases are jun-cc-pV(n+d)Z for H, B to F and Al to Cl, cc-pwCVnZ for the d block, and aug-cc-pwCVnZ less its highest diffuse shell for the heavier p block, with core potentials from Cu on. The d block's outer cores and the heavier p block's d shells are correlated, and other cores are frozen. On 14 small reactions of ours, the local approximation was 0.014 eV (0.6% of their mean size) from canonical CCSD(T) on average, and at most 0.04 eV (3%), and bound every complex a little too weakly.", "charges_and_bond_orders": "Charges, Wiberg's bond orders (both in intrinsic atomic orbitals) and frontier levels are ωB97M-V's in SMD. Atoms are numbered by their lines in that point's own structure, and angles are in degrees.", "free_energies": "A free energy adds to each method's energy the zero-point and thermal terms of a rigid rotor and harmonic oscillator, with Grimme's free-rotor entropy for soft modes, at 1 mol/L. Each state is the lowest arrangement that was found for it, with no symmetry number or entropy of conformers, so values are for one bond. Changes of conformer and of hydrogen bonds, the moves of protons away from an intermediate's centre or within the reactants' and products' complexes, and a metal's uptake of water are all taken to be fast.", "barriers_and_rates": "The barrier is the largest rise in free energy along the path, from the separate reactants, their complex, or any intermediate that is reached before that rise's top. B3LYP-D4, with estimated thermal terms, judges which minima off the path are so reached. But where such a minimum seemed deep enough to raise the barrier, and its way in lay within about 30 kJ/mol of that top, ωB97M-V at 25 °C settles it for all methods. Every method's barrier is along the path that is lowest by ωB97M-V, which needn't be its own lowest. Rates are Eyring's, with no tunnelling or recrossing. The continuum is that of pure water at 25 °C at every temperature, which is a rough stand-in for a hot or concentrated bath, and its own entropy is counted in the energy. Bringing molecules together costs a gas's entropy here, so a barrier from the separate reactants probably grows too fast with temperature, by roughly 15 kJ/mol in 100 K, and these rates give no reliable activation energy."}, "known_errors": "These calculations missed their check against measurements, in every method. On 31 measured rates of molecules in water, ωB97M-V's barriers are 13 kJ/mol (17%) off on average, which is over a hundredfold in rate. It orders 49 of 53 clearly different pairs of molecules' rates rightly, but its differences are about as far off as the measured ones are large. Against 19 etch rates of Si, Ge and their compounds, each taken as one site's barrier, it's 27 kJ/mol (30%) off, and orders only 16 of 21 clear pairs rightly, so it doesn't predict selectivities. Its 22 activation energies are 30 kJ/mol (51%) too low on average. No molecule tested an oxidation, fluoride's attack on Si, or any bond of Si or Ge but Si–O, and nothing tested HfO₂, ZrO₂, a low-k film or any III–V compound but AlN. For Si–O bonds, ωB97M-V's barriers are 13 kJ/mol (19%) too high on average for four methylsiloxanes with H₃O⁺ and OH⁻, but 30 (30%) too low against six etch rates of silica. H₃O⁺ has to stay beside the bond, and one of its own few waters attacks, so its barrier is probably higher than in a bath. Water's own path also runs in such a bath, so a barrier above water's doesn't mean that this etchant slows the step. In our own tests, three new searches in place of the one, with an earlier and less thorough way of following them up, moved 102 barriers by 4 kJ/mol (6%) on average, 13 of them by over 10, and by at most 26. Converging and vibrating the structures again in a triple-zeta basis on every atom moved 21 smaller cases' barriers by 1.2 kJ/mol (1.4%) on average, and by at most 4. The forces leave out the grid's response. Adding it, on a finer grid, moved 34 structures' free energies by 0.3 kJ/mol on average (0.4% of a typical barrier), and by at most 3.", "separate_reactants": {"about": "The zero of every level is the cluster alone at 1 mol/L, and the etchant together with its waters at 1 mol/L, each in the continuum.", "cluster": {"centre": "Si2", "centre's_charge": 2.09, "centre's_neighbours": [{"atoms": "Si2–O3", "group": "OH, which leaves", "length_ang": 1.606, "bond_order": 0.8, "charge": -0.91, "hydrogen_bonds_accepted": 0}, {"atoms": "Si2–O1", "group": "OH", "length_ang": 1.606, "bond_order": 0.8, "charge": -0.91, "hydrogen_bonds_accepted": 0, "angle_from_the_leaving_atom": 106}, {"atoms": "Si2–F4", "group": "F", "length_ang": 1.599, "bond_order": 0.64, "charge": -0.58, "hydrogen_bonds_accepted": 0, "angle_from_the_leaving_atom": 112}, {"atoms": "Si2–F5", "group": "F", "length_ang": 1.599, "bond_order": 0.64, "charge": -0.58, "hydrogen_bonds_accepted": 0, "angle_from_the_leaving_atom": 112}], "highest_filled_eV": -12.436, "lowest_empty_eV": 0.574}, "etchant_with_its_waters": {"molecules": "H₃O⁺ + 3 H₂O", "highest_filled_eV": -12.24, "imaginary_modes_counted_as_real_per_cm": ["30i"]}}, "mechanism": "associative: the centre takes a new group, and the bond breaks afterwards", "lowest_path_found": [{"point": "the reactants' complex", "molecules": "SiH₂O₂F₂ + H₃O⁺ + 3 H₂O", "energy_without_thermal_terms_by_ωB97M-V_kJ_per_mol": -37.6, "centre": "Si2", "centre's_charge": 2.06, "centre's_neighbours": [{"atoms": "Si2–O5", "group": "OH, which leaves", "length_ang": 1.601, "bond_order": 0.82, "charge": -0.93, "hydrogen_bonds_accepted": 0}, {"atoms": "Si2–O1", "group": "OH", "length_ang": 1.602, "bond_order": 0.82, "charge": -0.93, "hydrogen_bonds_accepted": 0, "angle_from_the_leaving_atom": 118}, {"atoms": "Si2–F3", "group": "F", "length_ang": 1.596, "bond_order": 0.64, "charge": -0.58, "hydrogen_bonds_accepted": 0, "angle_from_the_leaving_atom": 107}, {"atoms": "Si2–F4", "group": "F", "length_ang": 1.614, "bond_order": 0.61, "charge": -0.57, "hydrogen_bonds_accepted": 1, "angle_from_the_leaving_atom": 110}], "imaginary_modes_counted_as_real_per_cm": ["4i"]}, {"point": "saddle 1", "what": "Between the two ends of its descents, Si2–O7 forms.", "unstable_mode_per_cm": "57i", "that_mode_mostly_changes": ["Si2–O7"], "free_energy_at_25_C_kJ_per_mol": {"ωB97M-V": 58.2, "PBE0-D3(BJ)": 60.1, "r²SCAN-D4": 56.1, "LC-ωPBE-D3(BJ)": 64.6, "CCSD(T)": 63.5, "ωB97M-V in C-PCM": 64.2}, "energy_without_thermal_terms_by_ωB97M-V_kJ_per_mol": -15.2, "centre": "Si2", "centre's_charge": 2.04, "centre's_neighbours": [{"atoms": "Si2–O5", "group": "OH, which leaves", "length_ang": 1.641, "bond_order": 0.72, "charge": -0.87, "hydrogen_bonds_accepted": 1}, {"atoms": "Si2–O1", "group": "OH", "length_ang": 1.625, "bond_order": 0.77, "charge": -0.89, "hydrogen_bonds_accepted": 1, "angle_from_the_leaving_atom": 118}, {"atoms": "Si2–F3", "group": "F", "length_ang": 1.619, "bond_order": 0.61, "charge": -0.6, "hydrogen_bonds_accepted": 0, "angle_from_the_leaving_atom": 102}, {"atoms": "Si2–F4", "group": "F", "length_ang": 1.598, "bond_order": 0.64, "charge": -0.57, "hydrogen_bonds_accepted": 0, "angle_from_the_leaving_atom": 115}, {"atoms": "Si2–O7", "group": "OH₂", "length_ang": 2.403, "bond_order": 0.17, "charge": -0.75, "hydrogen_bonds_accepted": 0, "angle_from_the_leaving_atom": 81}]}, {"point": "intermediate 1", "what": "an adduct", "molecules": "SiH₄O₃F₂ + H₃O⁺ + 2 H₂O", "free_energy_at_25_C_kJ_per_mol": {"ωB97M-V": 51.2, "PBE0-D3(BJ)": 50.0, "r²SCAN-D4": 45.5, "LC-ωPBE-D3(BJ)": 51.1, "CCSD(T)": 58.1, "ωB97M-V in C-PCM": 59.7}, "energy_without_thermal_terms_by_ωB97M-V_kJ_per_mol": -22.2, "centre": "Si2", "centre's_charge": 2.0, "centre's_neighbours": [{"atoms": "Si2–O5", "group": "OH, which leaves", "length_ang": 1.646, "bond_order": 0.74, "charge": -0.92, "hydrogen_bonds_accepted": 0}, {"atoms": "Si2–O1", "group": "OH", "length_ang": 1.671, "bond_order": 0.67, "charge": -0.86, "hydrogen_bonds_accepted": 1, "angle_from_the_leaving_atom": 122}, {"atoms": "Si2–F3", "group": "F", "length_ang": 1.625, "bond_order": 0.6, "charge": -0.6, "hydrogen_bonds_accepted": 0, "angle_from_the_leaving_atom": 121}, {"atoms": "Si2–F4", "group": "F", "length_ang": 1.673, "bond_order": 0.55, "charge": -0.63, "hydrogen_bonds_accepted": 0, "angle_from_the_leaving_atom": 96}, {"atoms": "Si2–O6", "group": "OH₂", "length_ang": 1.895, "bond_order": 0.39, "charge": -0.69, "hydrogen_bonds_accepted": 0, "angle_from_the_leaving_atom": 86}]}, {"point": "saddle 2", "what": "Between the two ends of its descents, H12 moves from O6 to O5.", "unstable_mode_per_cm": "259i", "that_mode_mostly_changes": ["O6–H12", "O5–H12"], "free_energy_at_25_C_kJ_per_mol": {"ωB97M-V": 53.5, "PBE0-D3(BJ)": 52.4, "r²SCAN-D4": 45.9, "LC-ωPBE-D3(BJ)": 53.0, "CCSD(T)": 59.6, "ωB97M-V in C-PCM": 61.7}, "energy_without_thermal_terms_by_ωB97M-V_kJ_per_mol": -11.8, "note": "By ωB97M-V, with the thermal terms, it lies under a neighbouring minimum, and so is no barrier from that side.", "centre": "Si2", "centre's_charge": 2.01, "centre's_neighbours": [{"atoms": "Si2–O5", "group": "OH₂, which leaves", "length_ang": 1.688, "bond_order": 0.62, "charge": -0.77, "hydrogen_bonds_accepted": 0}, {"atoms": "Si2–O1", "group": "OH", "length_ang": 1.641, "bond_order": 0.76, "charge": -0.91, "hydrogen_bonds_accepted": 0, "angle_from_the_leaving_atom": 121}, {"atoms": "Si2–F3", "group": "F", "length_ang": 1.621, "bond_order": 0.61, "charge": -0.59, "hydrogen_bonds_accepted": 0, "angle_from_the_leaving_atom": 115}, {"atoms": "Si2–F4", "group": "F", "length_ang": 1.663, "bond_order": 0.56, "charge": -0.62, "hydrogen_bonds_accepted": 0, "angle_from_the_leaving_atom": 92}, {"atoms": "Si2–O9", "group": "OH₂", "length_ang": 1.888, "bond_order": 0.4, "charge": -0.69, "hydrogen_bonds_accepted": 0, "angle_from_the_leaving_atom": 88}], "other_changing_bonds": [{"atoms": "O5–H12", "length_ang": 1.142, "bond_order": 0.48}, {"atoms": "O6–H12", "length_ang": 1.283, "bond_order": 0.35}]}, {"point": "intermediate 2", "what": "an adduct", "molecules": "SiH₅O₃F₂⁺ + 3 H₂O", "free_energy_at_25_C_kJ_per_mol": {"ωB97M-V": 55.2, "PBE0-D3(BJ)": 54.6, "r²SCAN-D4": 48.5, "LC-ωPBE-D3(BJ)": 54.8, "CCSD(T)": 60.7, "ωB97M-V in C-PCM": 61.5}, "energy_without_thermal_terms_by_ωB97M-V_kJ_per_mol": -12.5, "centre": "Si2", "centre's_charge": 2.02, "centre's_neighbours": [{"atoms": "Si2–O5", "group": "OH₂, which leaves", "length_ang": 1.698, "bond_order": 0.6, "charge": -0.75, "hydrogen_bonds_accepted": 0}, {"atoms": "Si2–O1", "group": "OH", "length_ang": 1.64, "bond_order": 0.76, "charge": -0.91, "hydrogen_bonds_accepted": 0, "angle_from_the_leaving_atom": 122}, {"atoms": "Si2–F3", "group": "F", "length_ang": 1.62, "bond_order": 0.61, "charge": -0.59, "hydrogen_bonds_accepted": 0, "angle_from_the_leaving_atom": 114}, {"atoms": "Si2–F4", "group": "F", "length_ang": 1.662, "bond_order": 0.56, "charge": -0.62, "hydrogen_bonds_accepted": 0, "angle_from_the_leaving_atom": 91}, {"atoms": "Si2–O9", "group": "OH₂", "length_ang": 1.871, "bond_order": 0.41, "charge": -0.69, "hydrogen_bonds_accepted": 0, "angle_from_the_leaving_atom": 88}]}, {"point": "saddle 3", "what": "Between the two ends of its descents, H16 moves from O7 to O9.", "unstable_mode_per_cm": "257i", "that_mode_mostly_changes": ["O9–H16", "O7–H16"], "free_energy_at_25_C_kJ_per_mol": {"ωB97M-V": 53.9, "PBE0-D3(BJ)": 52.8, "r²SCAN-D4": 46.4, "LC-ωPBE-D3(BJ)": 53.2, "CCSD(T)": 60.1, "ωB97M-V in C-PCM": 61.3}, "energy_without_thermal_terms_by_ωB97M-V_kJ_per_mol": -11.6, "note": "By ωB97M-V, with the thermal terms, it lies under a neighbouring minimum, and so is no barrier from that side.", "centre": "Si2", "centre's_charge": 2.01, "centre's_neighbours": [{"atoms": "Si2–O5", "group": "OH₂, which leaves", "length_ang": 1.882, "bond_order": 0.4, "charge": -0.69, "hydrogen_bonds_accepted": 0}, {"atoms": "Si2–O1", "group": "OH", "length_ang": 1.642, "bond_order": 0.76, "charge": -0.91, "hydrogen_bonds_accepted": 0, "angle_from_the_leaving_atom": 85}, {"atoms": "Si2–F3", "group": "F", "length_ang": 1.621, "bond_order": 0.61, "charge": -0.59, "hydrogen_bonds_accepted": 0, "angle_from_the_leaving_atom": 85}, {"atoms": "Si2–F4", "group": "F", "length_ang": 1.664, "bond_order": 0.55, "charge": -0.63, "hydrogen_bonds_accepted": 0, "angle_from_the_leaving_atom": 178}, {"atoms": "Si2–O7", "group": "OH₂", "length_ang": 1.687, "bond_order": 0.62, "charge": -0.78, "hydrogen_bonds_accepted": 0, "angle_from_the_leaving_atom": 89}], "other_changing_bonds": [{"atoms": "O7–H16", "length_ang": 1.143, "bond_order": 0.47}, {"atoms": "O9–H16", "length_ang": 1.279, "bond_order": 0.35}], "other_imaginary_modes_counted_as_real_per_cm": ["44i"]}, {"point": "intermediate 3", "what": "an adduct", "molecules": "SiH₄O₃F₂ + H₃O⁺ + 2 H₂O", "free_energy_at_25_C_kJ_per_mol": {"ωB97M-V": 52.1, "PBE0-D3(BJ)": 51.0, "r²SCAN-D4": 46.6, "LC-ωPBE-D3(BJ)": 52.2, "CCSD(T)": 58.5, "ωB97M-V in C-PCM": 61.6}, "energy_without_thermal_terms_by_ωB97M-V_kJ_per_mol": -22.0, "centre": "Si2", "centre's_charge": 2.0, "centre's_neighbours": [{"atoms": "Si2–O5", "group": "OH₂, which leaves", "length_ang": 1.892, "bond_order": 0.39, "charge": -0.69, "hydrogen_bonds_accepted": 0}, {"atoms": "Si2–O1", "group": "OH", "length_ang": 1.646, "bond_order": 0.74, "charge": -0.92, "hydrogen_bonds_accepted": 0, "angle_from_the_leaving_atom": 85}, {"atoms": "Si2–F3", "group": "F", "length_ang": 1.674, "bond_order": 0.55, "charge": -0.63, "hydrogen_bonds_accepted": 0, "angle_from_the_leaving_atom": 178}, {"atoms": "Si2–F4", "group": "F", "length_ang": 1.625, "bond_order": 0.6, "charge": -0.6, "hydrogen_bonds_accepted": 0, "angle_from_the_leaving_atom": 86}, {"atoms": "Si2–O8", "group": "OH", "length_ang": 1.671, "bond_order": 0.67, "charge": -0.85, "hydrogen_bonds_accepted": 1, "angle_from_the_leaving_atom": 87}]}, {"point": "saddle 4", "what": "Between the two ends of its descents, Si2–O5 breaks.", "unstable_mode_per_cm": "76i", "that_mode_mostly_changes": ["Si2–O5"], "free_energy_at_25_C_kJ_per_mol": {"ωB97M-V": 57.6, "PBE0-D3(BJ)": 61.5, "r²SCAN-D4": 56.6, "LC-ωPBE-D3(BJ)": 65.2, "CCSD(T)": 61.1, "ωB97M-V in C-PCM": 65.3}, "energy_without_thermal_terms_by_ωB97M-V_kJ_per_mol": -13.3, "centre": "Si2", "centre's_charge": 2.06, "centre's_neighbours": [{"atoms": "Si2–O5", "group": "OH₂, which leaves", "length_ang": 2.615, "bond_order": 0.11, "charge": -0.77, "hydrogen_bonds_accepted": 0}, {"atoms": "Si2–O1", "group": "OH", "length_ang": 1.613, "bond_order": 0.8, "charge": -0.9, "hydrogen_bonds_accepted": 0, "angle_from_the_leaving_atom": 76}, {"atoms": "Si2–F3", "group": "F", "length_ang": 1.596, "bond_order": 0.64, "charge": -0.57, "hydrogen_bonds_accepted": 0, "angle_from_the_leaving_atom": 76}, {"atoms": "Si2–F4", "group": "F", "length_ang": 1.609, "bond_order": 0.62, "charge": -0.59, "hydrogen_bonds_accepted": 0, "angle_from_the_leaving_atom": 176}, {"atoms": "Si2–O7", "group": "OH", "length_ang": 1.636, "bond_order": 0.72, "charge": -0.87, "hydrogen_bonds_accepted": 1, "angle_from_the_leaving_atom": 80}]}, {"point": "the products' complex", "molecules": "SiH₂O₂F₂ + H₃O⁺ + 3 H₂O", "energy_without_thermal_terms_by_ωB97M-V_kJ_per_mol": -37.6, "centre": "Si2", "centre's_charge": 2.06, "centre's_neighbours": [{"atoms": "Si2–O5", "group": "OH₂, which leaves", "length_ang": 3.97, "bond_order": 0, "charge": -0.72, "hydrogen_bonds_accepted": 1}, {"atoms": "Si2–O1", "group": "OH", "length_ang": 1.602, "bond_order": 0.82, "charge": -0.93, "hydrogen_bonds_accepted": 0}, {"atoms": "Si2–F3", "group": "F", "length_ang": 1.596, "bond_order": 0.64, "charge": -0.58, "hydrogen_bonds_accepted": 0}, {"atoms": "Si2–F4", "group": "F", "length_ang": 1.613, "bond_order": 0.61, "charge": -0.57, "hydrogen_bonds_accepted": 1}, {"atoms": "Si2–O8", "group": "OH", "length_ang": 1.601, "bond_order": 0.82, "charge": -0.93, "hydrogen_bonds_accepted": 0}]}], "barrier": {"range_over_the_methods_kJ_per_mol": 8.7, "that_range_as_percent_of_ωB97M-V's_barrier": 15, "by_ωB97M-V_it_runs": "from the separate reactants to saddle 1", "its_parts_by_ωB97M-V_kJ_per_mol": {"energy_in_a_vacuum": -7.2, "the_continuum": -8.0, "zero_point_energy": 15.8, "thermal_enthalpy": -5.3, "minus_T_times_entropy": 62.8}, "the_same_rise_by_the_structures'_B3LYP-D4_kJ_per_mol": 54.8}, "rates": [{"celsius": 25, "barrier_by_ωB97M-V_kJ_per_mol": 58.2, "log10_of_the_rate_per_second_with_1_mol_per_L_of_etchant": {"ωB97M-V": 2.6, "PBE0-D3(BJ)": 2.0, "r²SCAN-D4": 2.9, "LC-ωPBE-D3(BJ)": 1.4, "CCSD(T)": 1.7, "ωB97M-V in C-PCM": 1.4}, "log10_of_the_dilute_rate_constant_from_the_separate_reactants_by_ωB97M-V_L_per_mol_s": 2.6}, {"celsius": 80, "barrier_by_ωB97M-V_kJ_per_mol": 69.3, "log10_of_the_rate_per_second_with_1_mol_per_L_of_etchant": {"ωB97M-V": 2.6, "PBE0-D3(BJ)": 2.2, "r²SCAN-D4": 2.9, "LC-ωPBE-D3(BJ)": 1.7, "CCSD(T)": 1.8, "ωB97M-V in C-PCM": 1.7}}, {"celsius": 160, "barrier_by_ωB97M-V_kJ_per_mol": 85.2, "log10_of_the_rate_per_second_with_1_mol_per_L_of_etchant": {"ωB97M-V": 2.7, "PBE0-D3(BJ)": 2.5, "r²SCAN-D4": 2.9, "LC-ωPBE-D3(BJ)": 1.9, "CCSD(T)": 2.0, "ωB97M-V in C-PCM": 2.0}}], "other_saddles_or_held_points": {"about": "These are the structures' own B3LYP-D4 energies, with no thermal terms, above the reactants' complex. None is on the paths above.", "list": [{"between": ["intermediate 3", "intermediate 1"], "is_a_saddle": true, "energy_kJ_per_mol": 50.8, "changing_bonds_ang": ["O–H 1.14", "O–H 1.31", "O–H 1.29", "O–H 1.13"]}, {"between": ["the reactants' complex", "intermediate 2"], "is_a_saddle": true, "energy_kJ_per_mol": 55.2, "changing_bonds_ang": ["Si–O 2.24", "O–H 1.20", "O–H 1.20"]}, {"between": ["the reactants' complex", "an adduct"], "is_a_saddle": true, "energy_kJ_per_mol": 55.6, "changing_bonds_ang": ["Si–O 1.90", "O–H 1.15", "O–H 1.28"]}]}, "starts_in_the_search": 10216, "series": ["Si–OH, with OH or F on the centre, in which what changes is the number of F groups on the centre", "Si(OH)F₂–OH with each etchant"], "structures_ang": {"the separate cluster": ["O 0.055 1.149 -0.983", "Si -0.096 0.006 0.135", "O 0.892 -1.186 -0.295", "F 0.244 0.556 1.598", "F -1.608 -0.497 0.266", "H -0.466 1.967 -0.954", "H 0.980 -1.995 0.233"], "the reactants' complex": ["O -1.100 -0.130 1.988", "Si 0.185 -1.086 1.929", "F 0.246 -1.860 3.323", "F 1.524 -0.185 1.918", "O 0.260 -2.184 0.766", "O -2.273 0.759 -0.261", "O 1.667 2.074 0.101", "O 0.021 0.976 -1.504", "O 0.835 -1.498 -1.766", "H 1.777 -1.586 -1.992", "H 0.479 -1.957 -0.176", "H -2.770 1.589 -0.164", "H -0.886 0.916 -1.059", "H -1.561 0.192 1.170", "H 1.774 1.481 0.866", "H 1.335 2.910 0.469", "H 0.673 1.438 -0.846", "H 0.348 0.030 -1.652", "H 0.356 -2.008 -2.440", "H -2.890 0.129 -0.670"], "saddle 1": ["O 1.953 -0.390 -0.334", "Si 1.720 1.124 0.210", "F 2.618 1.951 -0.853", "F 2.462 1.531 1.566", "O 0.240 1.797 -0.005", "O -2.028 -1.165 1.214", "O 0.511 -0.128 1.866", "O -1.635 0.142 -0.979", "O 0.015 -1.248 -2.310", "H 1.697 -1.109 0.266", "H 0.844 -1.019 -1.842", "H -1.024 -0.446 -1.584", "H -2.076 -2.134 1.156", "H -2.797 -0.896 1.744", "H -0.393 -0.464 1.676", "H 0.443 0.338 2.714", "H -1.879 -0.416 -0.162", "H 0.214 2.643 -0.486", "H -1.030 0.857 -0.625", "H 0.146 -0.965 -3.230"], "intermediate 1": ["O 1.529 -0.492 0.329", "Si 1.140 0.323 1.735", "F 1.040 1.940 1.622", "F 2.722 0.383 2.275", "O 0.543 -0.467 3.051", "O -0.653 0.349 1.123", "O 0.120 -1.933 -1.260", "O -1.249 1.791 -0.976", "O -1.440 -0.468 -2.494", "H 2.468 -0.718 0.227", "H 1.206 -0.725 3.709", "H -1.412 0.415 -2.046", "H -0.880 0.912 0.316", "H -1.116 -0.501 1.036", "H -0.393 -2.575 -0.737", "H 0.662 -1.360 -0.609", "H -2.041 2.340 -0.855", "H -0.543 2.407 -1.234", "H -1.141 -0.319 -3.405", "H -0.564 -1.302 -1.806"], "saddle 2": ["O 2.047 -0.715 0.978", "Si 1.121 0.637 0.913", "F 1.761 2.126 0.879", "F 0.803 0.724 2.543", "O -0.521 0.545 0.530", "O -1.520 -0.199 -1.550", "O -2.405 0.654 2.251", "O 0.741 -1.461 -2.360", "O 1.490 0.610 -0.938", "H 1.230 1.389 -1.460", "H -1.236 0.593 1.269", "H -0.994 0.207 -0.453", "H -2.298 -0.750 -1.361", "H 2.120 -1.125 1.853", "H -2.482 1.534 2.656", "H -2.280 0.046 2.999", "H 0.960 -2.336 -2.000", "H 1.025 -1.478 -3.289", "H 1.282 -0.210 -1.490", "H -0.845 -0.792 -1.968"], "intermediate 2": ["O 2.485 -1.142 0.640", "Si 1.266 -0.071 0.877", "F 1.519 1.512 1.106", "F 1.088 -0.369 2.502", "O -0.354 -0.489 0.588", "O -1.696 -0.178 -1.451", "O -1.993 -1.254 2.354", "O -0.135 1.973 -2.182", "O 1.439 0.310 -0.947", "H 0.870 1.010 -1.411", "H -0.982 -0.799 1.355", "H -0.915 -0.384 -0.333", "H -1.600 -0.909 -2.084", "H 2.744 -1.655 1.420", "H -1.750 -2.108 2.748", "H -2.056 -0.640 3.105", "H 0.129 2.192 -3.091", "H -0.318 2.823 -1.749", "H 1.560 -0.436 -1.559", "H -1.301 0.612 -1.889"], "saddle 3": ["O 1.685 1.450 1.735", "Si 1.396 0.308 0.590", "F 1.968 -1.204 0.707", "F 2.615 0.785 -0.436", "O 0.037 -0.282 1.752", "O -1.612 -2.205 1.090", "O 0.222 0.526 -0.602", "O 0.704 1.347 -2.972", "O -2.092 -0.180 -0.658", "H 2.382 2.087 1.518", "H -2.691 0.483 -0.276", "H -0.518 0.393 2.177", "H -2.218 -2.493 1.793", "H -1.233 -3.018 0.717", "H 0.484 0.861 -1.538", "H -0.880 0.222 -0.593", "H -0.551 -1.072 1.526", "H 1.289 0.751 -3.469", "H 1.147 2.211 -2.998", "H -2.134 -0.971 -0.063"], "intermediate 3": ["O -1.044 -1.610 1.829", "Si -0.128 -2.077 0.544", "F 0.726 -3.253 1.374", "F -0.706 -3.147 -0.533", "O -1.125 -0.785 -0.413", "O 1.621 0.677 -1.574", "O -1.556 1.558 0.666", "O 1.248 -1.257 0.071", "O 0.578 2.697 -0.599", "H -0.844 -2.065 2.661", "H -1.295 0.117 0.013", "H 2.580 0.816 -1.669", "H 0.276 3.314 -1.286", "H -0.907 -0.638 -1.349", "H -2.444 1.904 0.474", "H -1.492 1.531 1.636", "H 1.480 -0.095 -0.916", "H 2.088 -1.646 0.363", "H -0.237 2.388 -0.130", "H 1.179 1.572 -1.164"], "saddle 4": ["O -0.996 -1.330 2.652", "Si 0.217 -1.696 1.654", "F 1.577 -0.904 1.921", "F 0.588 -3.192 2.113", "O -0.358 0.791 1.086", "O 0.314 -0.041 -1.849", "O -0.062 -1.834 0.048", "O -1.917 1.162 -1.368", "O 1.917 1.526 -0.570", "H -1.327 -0.419 2.596", "H 2.077 2.407 -0.948", "H -1.031 0.920 0.390", "H 1.010 0.588 -1.442", "H -0.574 0.460 -1.797", "H 0.210 -0.781 -1.175", "H -0.118 -2.730 -0.325", "H 0.451 1.181 0.703", "H -2.721 0.670 -1.601", "H -2.053 2.062 -1.708", "H 2.796 1.161 -0.378"], "the products' complex": ["O -1.223 -2.032 0.124", "Si -1.573 -0.983 1.283", "F -2.681 -1.670 2.203", "F -2.322 0.294 0.643", "O -1.224 1.620 -1.694", "O 1.010 -1.782 -1.357", "O 1.124 0.823 -1.130", "O -0.392 -0.494 2.247", "O 1.488 1.243 1.428", "H -0.394 -1.969 -0.420", "H -1.806 1.351 -0.961", "H 1.786 -2.251 -1.006", "H 1.306 2.157 1.707", "H -1.303 2.587 -1.746", "H 1.119 -0.182 -1.247", "H 0.176 1.173 -1.357", "H 0.908 -2.096 -2.272", "H 0.314 0.145 1.964", "H 2.386 1.048 1.745", "H 1.302 1.015 -0.153"]}, "run_times": ["search by a learned potential (OrbMol-v2) plus a model of solvation, 2 runs (13 to 20 atoms): 310 to 1,137 s each on 16 vCPUs (AMD EPYC).", "convergence of saddles, with the descents to their ends, by B3LYP-D4 in C-PCM water, in PySCF, 8 runs (20 atoms): 142 to 555 s each on 8 vCPUs (AMD EPYC, Intel Xeon).", "relaxation of the lowest candidates by B3LYP-D4 in C-PCM water, in PySCF, 7 runs (20 atoms): 30 to 346 s each on 8 vCPUs (AMD EPYC, Intel Xeon).", "vibrations by B3LYP-D4 in C-PCM water, in PySCF, 9 runs (20 atoms): 270 to 438 s each on 16 vCPUs (AMD EPYC, Intel Xeon).", "def2-TZVPD single points in PySCF, in four functionals in SMD water, and in ωB97M-V also in C-PCM and a vacuum, 13 runs (3 to 20 atoms): 18 to 471 s each on 4 vCPUs (AMD EPYC, Intel Xeon).", "search by a learned potential (OrbMol-v2) plus a model of solvation, 2 runs (3 to 7 atoms): 10 to 118 s each on 4 vCPUs (AMD EPYC).", "relaxation of the lowest candidates by B3LYP-D4 in C-PCM water, in PySCF, 3 runs (3 to 13 atoms): 17 to 107 s each on 4 vCPUs (AMD EPYC).", "vibrations by B3LYP-D4 in C-PCM water, in PySCF, 3 runs (3 to 13 atoms): 7 to 149 s each on 4 vCPUs (AMD EPYC, Intel Xeon)."]}